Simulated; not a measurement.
{"title": "Electromigration barriers: the Al antisite with a vacancy in Al3Ti", "crystal": {"formula": "Al3Ti", "structure": "D022", "space group": "I4/mmm (139)", "r²SCAN conventional cell's edges in Å, and its angles": [3.825, 3.825, 8.561, 90.0, 90.0, 90.0]}, "method": "Plane-wave PAW DFT in our DFT code, in a periodic cell of 108 sites, at the perfect crystal's lattice at 0 K, with no spin–orbit coupling or zero-point energy. The learned potential PET-MAD proposed the starting structures, and gives none of the values. Structures and vibrations are r²SCAN's, without spin, with 0.25 eV of Gaussian smearing and k-points about 0.24 Å⁻¹ apart. Energies are single points on an interpolated mesh that is three times as fine, extrapolated from 0.15 eV of smearing to none, each with a search for lower electronic and magnetic states at 0.39 Å⁻¹. PBEsol and RPBE take those structures, scaled to their own volumes of the crystal. The smooth cutoff's middle is 360 eV in r²SCAN and 360 eV in the others. Each energy is corrected to zero pressure, by r²SCAN's stress and bulk modulus. The vibrations of form 2, the saddle of hop 9, the saddle of hop 11 and the saddle of hop 12 were run separately, in 22 minutes on an H100, and aren't among its listed runs.", "lab_check": "This method missed its lab check. The main method differed from the measured values of 12 energies of vacancies' formation and migration by 12% on average; 5 elements' activation energies of self-diffusion by 3% on average; 5 elements' diffusion coefficients at high temperatures by a factor of 6.9 on average (all too low); 7 tracers' activation energies in compounds by 27% on average (5 too high); and 4 tracers' diffusion coefficients in compounds by a factor of 110 on average (all too low). Those are in Al, Co, Cu, Mo, MoSi2, Ni2Si, Ni3Al, NiAl, TiAl and W, and we found no firm value for Ru, Rh or Ir. Only the compounds' tracers were outside our limits. Compounds were taken as exactly stoichiometric, though a slight excess of one element can move their energies by more than these misses.", "our_tests": "In r²SCAN, in five or six crystals of high symmetry, cells of over twice the size moved 24 single defects' formation energies by 2% on average (0.13 eV at most), and 10 vacancies' barriers by 2% (0.08 eV). One of those cells' 9 searches for an interstitial missed its lowest form, by 0.2 eV. Denser k-points moved such energies by under 1% on average, and prefactors by up to threefold. A second search, on another potential, repeated 20 of 20 defects' barriers, and VASP's single points differed on 13 by under 1% on average (0.04 eV at most). A search can still miss a lower form or route. ", "about": "As this defect travels it carries 1 Al atom with it and 2 Ti atoms the other way. A migration barrier is the highest saddle of the lowest route found on which the defect advances without end, over the lowest form that has the same atoms, which needn't lie on that route. How much it carries depends on its number too, so the activation energy adds its formation energy, with atoms taken from or given to the bulk. That is an effective energy at 300 °C, with the chemical potentials that the bulk's single defects set at the exact composition. Rates are from classical harmonic transition-state theory, with the forms in equilibrium with each other, and are poor for barriers under about 0.15 eV. All methods use r²SCAN's vibrations of all the free atoms, in which any mode under 1.0 THz counts as that, but for a saddle's unstable one. Diffusion is that of a walk on the listed hops. A hop with no prefactor of its own takes that of r²SCAN's limiting one, and a form with no vibrations of its own takes the entropy of r²SCAN's lowest. The walk's count of parallel paths can be threefold off. The temperatures stand for a working chip, an accelerated test and the hottest step in making its wiring, at zero pressure. The current's force isn't calculated here. Lengths are in Å, volumes in Å³, charges in e and moments in μB. Bader charges are rough, and are left out where the program found their basins unstable.", "search": {"about": "The potential tried hops of near atoms of either element into an empty site, and of two in a chain where one alone fell back. The defect had to stay within about 5 Å across, with at most three further misplaced atoms or empty sites. It sought no saddle over 7 eV. r²SCAN screened the likely hops by single points, and refined the lowest routes by climbing-image elastic bands.", "on the potential": {"forms": 81, "elastic bands": 224}, "in r²SCAN": {"single points": 58, "relaxations": 17, "elastic bands": 19}}, "effective formation energy of its lowest form, eV": {"r²SCAN": 2.73, "PBEsol": 2.64, "RPBE": 2.43, "spread": "0.30 eV, or 11% of their mean size"}, "binding energy of form 1 against its parts far apart (Ti vacancy and Al on Ti's site), in eV, positive if bound": {"r²SCAN": 0.09, "PBEsol": 0.1, "RPBE": 0.09}, "supercell": [[-11.474, 0.0, 0.0], [0.0, 11.474, 0.0], [5.737, -5.737, -12.8422]], "perfect crystal, in r²SCAN": {"Al": {"mean Bader charge": -0.3, "mean Bader volume": 16.83}, "Ti": {"mean Bader charge": 0.89, "mean Bader volume": 12.22}}, "forms, with energies over each method's lowest": [{"form": 1, "energy, eV": {"r²SCAN": 0.0, "PBEsol": 0.0, "RPBE": 0.0}, "in r²SCAN": {"parts": [{"part": "Ti vacancy", "neighbours": {"Al": "1 at 2.38, 3 at 2.54, 8 at 2.92"}, "neighbours in the perfect cell": {"Al": "4 at 2.70, 8 at 2.87"}, "neighbours' mean Bader charges": {"Al": -0.28}}, {"part": "Al on Ti's site", "neighbours": {"Al": "2 at 2.75, 4 at 2.82, 1 at 2.84, 1 at 2.87, 4 at 2.98"}, "Bader charge": 0.07, "Bader volume": 16.4}], "the parts' distances from each other, from an antisite's lattice site": [5.41], "structure": {"elements, in order": "Al82Ti25", "positions": [[-3.8234, 7.6509, -4.302], [-3.8239, -1.8706, -6.414], [-1.871, 7.6501, -6.4142], [0.0073, 7.6412, -4.2806], [0.0149, -1.945, -6.3844], [1.9165, 7.6452, -6.4319], [-7.6592, 7.6504, -4.2871], [-7.6621, -1.91, -6.4344], [-5.7765, 7.6532, -6.4314], [-5.7398, 9.5684, 0.0029], [-5.7377, -0.0005, -2.1403], [-3.8289, 9.5622, -2.1452], [-3.8328, 0.0074, -4.2803], [-3.8288, 1.9164, -6.4319], [-1.945, 0.0151, -6.3844], [-1.9113, 9.5626, -0.0023], [-1.9127, 0.0023, -2.1407], [0.0023, 9.5612, -2.1407], [-0.0002, -0.0001, -4.291], [0.0089, 1.9555, -6.392], [1.9552, 0.009, -6.3922], [-9.5607, 9.5517, 0.0065], [-9.5629, 0.0006, -2.1352], [-7.6493, 9.5619, -2.1403], [-7.6428, -0.0028, -4.2834], [-7.6513, 1.92, -6.4245], [-5.7503, 0.0056, -6.4252], [-1.8955, 5.7059, -8.5613], [-1.8709, -3.8239, -10.7087], [0.0054, 5.7237, -10.6976], [-5.7296, 1.9041, -0.0001], [-5.7347, 3.8242, -2.14], [-3.8274, 1.9096, -2.1403], [-3.8238, 3.8148, -4.2873], [-3.8211, 5.6976, -6.4317], [-1.9101, 3.812, -6.4345], [1.9067, 5.733, -8.5614], [1.9165, -3.8289, -10.691], [3.8186, 5.729, -10.6908], [-1.9221, 1.9133, 0.0064], [-1.9123, 3.8249, -2.1405], [0.0006, 1.9114, -2.1353], [-0.003, 3.8315, -4.2836], [0.0054, 5.7238, -6.4252], [1.92, 3.8229, -6.4245], [-5.7206, 5.753, -8.5615], [-5.7764, -3.8209, -10.6915], [-3.821, 5.6975, -10.6912], [-9.5603, 1.9138, 0.0213], [-9.5659, 3.8252, -2.1356], [-7.649, 1.9081, -2.1355], [-7.6484, 3.8257, -4.2784], [-7.6555, 5.729, -6.4321], [-5.745, 3.8184, -6.4321], [-1.6809, -1.6808, -8.5614], [-1.9449, 0.015, -10.7386], [0.0151, -1.945, -10.7385], [-5.7371, 5.7368, 0.0103], [-5.7364, 7.6484, -2.1455], [-3.8259, 5.7376, -2.1455], [1.8002, -1.7946, -8.5615], [1.9553, 0.0089, -10.7308], [3.812, -1.9101, -10.6885], [-1.9057, 5.7341, 0.0027], [-1.9119, 7.6452, -2.1453], [-0.0007, 5.7364, -2.1405], [-5.7682, -1.8953, -8.5615], [-5.7502, 0.0055, -10.6978], [-3.8239, -1.8708, -10.709], [-9.5697, 5.7443, -0.0004], [-9.5644, 7.6467, -2.1404], [-7.6497, 5.7393, -2.14], [-1.7945, 1.8001, -8.5615], [-1.91, 3.8119, -10.6884], [0.009, 1.9553, -10.7308], [1.7964, 1.7963, -8.5615], [1.9201, 3.8228, -10.6984], [3.8227, 1.9199, -10.6984], [-5.741, 1.9067, -8.5615], [-5.7449, 3.8183, -10.6909], [-3.8287, 1.9164, -10.6911], [-3.6904, -3.6899, -8.5615], [3.7895, -3.8059, -8.5615], [-5.7323, -1.925, -4.2979], [-3.8178, -0.0014, -8.5616], [-1.9155, -1.9153, -4.309], [-0.0015, -3.8179, -8.5614], [1.908, -1.9045, -4.2845], [3.8053, 0.0138, -8.5615], [-7.6624, 0.0049, 0.0173], [-5.7427, 1.9157, -4.2717], [-3.8059, 3.7891, -8.5614], [-3.8212, -0.0056, -0.009], [-1.9046, 1.9081, -4.2845], [0.0137, 3.8053, -8.5614], [0.0077, 0.0076, 0.022], [1.9095, 1.9097, -4.2804], [3.7992, 3.7992, -8.5615], [-7.6523, 3.8216, 0.0283], [-5.7295, 5.7447, -4.3027], [-3.8289, 3.8324, 0.0037], [-1.9255, 5.742, -4.298], [0.0048, 3.8118, 0.0171], [1.9157, 5.7315, -4.2717], [-7.6414, 7.645, 0.0037], [-3.8274, 7.6466, -0.0004], [-0.0056, 7.6526, -0.0091]]}}}, {"form": 2, "energy, eV": {"r²SCAN": 0.11, "PBEsol": 0.12, "RPBE": 0.11}, "in r²SCAN": {"parts": ["Ti vacancy", "Al on Ti's site"], "the parts' distances from each other, from an antisite's lattice site": [5.06], "its vibrations' entropy over form 1's, with thermal expansion, in k": -0.1, "its share of these defects at 300 °C": 0.15}}, {"form": 3, "energy, eV": {"r²SCAN": 0.15, "PBEsol": 0.17, "RPBE": 0.17}, "in r²SCAN": {"parts": ["Ti vacancy", "Al on Ti's site"], "the parts' distances from each other, from an antisite's lattice site": [3.82]}}, {"form": 4, "energy, eV": {"r²SCAN": 0.9, "PBEsol": 0.91, "RPBE": 0.87}, "in r²SCAN": {"parts": [{"part": "Al vacancy", "site's multiplicity and symmetry": "2, 4/mmm"}, "Al on Ti's site", "Al on Ti's site"], "the parts' distances from each other, from an antisite's lattice site": [2.7, 2.7, 3.82]}}, {"form": 5, "energy, eV": {"r²SCAN": 1.4, "PBEsol": 1.41, "RPBE": 1.35}, "in r²SCAN": {"parts": ["Ti vacancy", "Al on Ti's site", "Al on Ti's site", {"part": "Ti on Al's site", "site's multiplicity and symmetry": "2, 4/mmm"}], "the parts' distances from each other, from an antisite's lattice site": [5.41, 3.82, 2.7, 3.82, 2.7, 2.7]}}, {"form": 6, "energy, eV": {"r²SCAN": 1.53, "PBEsol": 1.46, "RPBE": 1.43}, "in r²SCAN": {"parts": [{"part": "Al vacancy", "site's multiplicity and symmetry": "4, -4m2"}, "Al on Ti's site", "Al on Ti's site"], "the parts' distances from each other, from an antisite's lattice site": [2.87, 2.87, 3.82]}}, {"form": 7, "energy, eV": {"r²SCAN": 1.82, "PBEsol": 1.72, "RPBE": 1.68}, "in r²SCAN": {"parts": [{"part": "Al vacancy", "site's multiplicity and symmetry": "4, -4m2"}, "Al on Ti's site", "Al on Ti's site"], "the parts' distances from each other, from an antisite's lattice site": [2.87, 2.87, 5.06]}}, {"form": 8, "energy, eV": {"r²SCAN": 2.02, "PBEsol": 1.93, "RPBE": 1.87}, "in r²SCAN": {"parts": [{"part": "Al vacancy", "site's multiplicity and symmetry": "4, -4m2"}, "Al on Ti's site", "Al on Ti's site"], "the parts' distances from each other, from an antisite's lattice site": [2.87, 4.78, 3.82]}}, {"form": 9, "energy, eV": {"r²SCAN": 2.14, "PBEsol": 2.03, "RPBE": 1.96}, "in r²SCAN": {"parts": [{"part": "Al vacancy", "site's multiplicity and symmetry": "4, -4m2"}, "Al on Ti's site", "Al on Ti's site"], "the parts' distances from each other, from an antisite's lattice site": [2.87, 4.78, 5.06]}}, {"form": 10, "energy, eV": {"r²SCAN": 2.61, "PBEsol": 2.53, "RPBE": 2.47}, "in r²SCAN": {"parts": [{"part": "Al vacancy", "site's multiplicity and symmetry": "4, -4m2"}, "Al on Ti's site", "Al on Ti's site", "Al on Ti's site", {"part": "Ti on Al's site", "site's multiplicity and symmetry": "2, 4/mmm"}], "the parts' distances from each other, from an antisite's lattice site": [2.87, 4.78, 2.87, 2.87, 3.82, 3.82, 2.7, 5.41, 2.7, 2.7]}}, {"form": 11, "energy, eV": {"r²SCAN": 2.62, "PBEsol": 2.51, "RPBE": 2.4}, "in r²SCAN": {"parts": ["Ti vacancy", "Al on Ti's site", "Al on Ti's site", {"part": "Ti on Al's site", "site's multiplicity and symmetry": "4, -4m2"}], "the parts' distances from each other, from an antisite's lattice site": [5.06, 3.82, 4.78, 5.06, 2.87, 2.87]}}, {"form": 12, "energy, eV": {"r²SCAN": 2.88, "PBEsol": 2.75, "RPBE": 2.61}, "in r²SCAN": {"parts": ["Ti vacancy", "Al on Ti's site", "Al on Ti's site", {"part": "Ti on Al's site", "site's multiplicity and symmetry": "4, -4m2"}], "the parts' distances from each other, from an antisite's lattice site": [5.06, 5.06, 2.87, 3.82, 2.87, 4.78]}}, {"form": 13, "energy, eV": {"r²SCAN": 2.99, "PBEsol": 2.85, "RPBE": 2.73}, "in r²SCAN": {"parts": ["Ti vacancy", "Al on Ti's site", "Al on Ti's site", {"part": "Ti on Al's site", "site's multiplicity and symmetry": "4, -4m2"}], "the parts' distances from each other, from an antisite's lattice site": [5.06, 3.82, 2.87, 5.06, 2.87, 4.78]}}, {"form": 14, "energy, eV": {"r²SCAN": 3.04, "PBEsol": 2.94, "RPBE": 2.85}, "in r²SCAN": {"parts": [{"part": "Al vacancy", "site's multiplicity and symmetry": "4, -4m2"}, "Al on Ti's site", "Al on Ti's site", "Al on Ti's site", {"part": "Ti on Al's site", "site's multiplicity and symmetry": "2, 4/mmm"}], "the parts' distances from each other, from an antisite's lattice site": [4.78, 2.87, 4.78, 2.87, 5.41, 3.82, 2.7, 3.82, 2.7, 2.7]}}, {"form": 15, "energy, eV": {"r²SCAN": 3.53, "PBEsol": 3.4, "RPBE": 3.25}, "in r²SCAN": {"parts": [{"part": "Al vacancy", "site's multiplicity and symmetry": "2, 4/mmm"}, "Al on Ti's site", "Al on Ti's site", "Al on Ti's site", {"part": "Ti on Al's site", "site's multiplicity and symmetry": "4, -4m2", "moment": 0.32}], "the parts' distances from each other, from an antisite's lattice site": [2.7, 2.7, 4.28, 2.87, 3.82, 5.06, 4.78, 5.06, 2.87, 2.87]}}, {"form": 16, "energy, eV": {"r²SCAN": 3.63, "PBEsol": 3.48, "RPBE": 3.35}, "in r²SCAN": {"parts": [{"part": "Al vacancy", "site's multiplicity and symmetry": "4, -4m2"}, "Al on Ti's site", "Al on Ti's site", "Al on Ti's site", {"part": "Ti on Al's site", "site's multiplicity and symmetry": "4, -4m2"}], "the parts' distances from each other, from an antisite's lattice site": [2.87, 2.87, 2.87, 2.7, 5.06, 5.06, 2.87, 3.82, 2.87, 4.78]}}], "hops, with energies likewise": [{"hop": 1, "from form": 4, "to form": 3, "moves": ["Al goes 2.37 Å along about ⟨1-10⟩, from Ti's site to Al's site"], "saddle, eV": {"r²SCAN": 1.02, "PBEsol": 0.93, "RPBE": 0.89}}, {"hop": 2, "from form": 3, "to form": 6, "moves": ["Al goes 2.89 Å along about ⟨201⟩, from Al's site to Ti's site"], "saddle, eV": {"r²SCAN": 2.14, "PBEsol": 1.93, "RPBE": 1.85}}, {"hop": 3, "from form": 8, "to form": 3, "moves": ["Al goes 2.88 Å along about ⟨021⟩, from Ti's site to Al's site"], "saddle, eV": {"r²SCAN": 2.43, "PBEsol": 2.24, "RPBE": 2.15}}, {"hop": 4, "from form": 5, "to form": 3, "moves": ["Ti goes 2.61 Å along about ⟨110⟩, from Al's site to Ti's site", "Al goes 2.6 Å along about ⟨110⟩, from Ti's site to Al's site"], "saddle, eV": {"r²SCAN": 2.42, "PBEsol": 2.27, "RPBE": 2.17}}, {"hop": 5, "from form": 4, "to form": 6, "moves": ["Al goes 2.95 Å along about ⟨021⟩, from Al's site to Al's site"], "saddle, eV": {"r²SCAN": 2.4, "PBEsol": 2.31, "RPBE": 2.21}}, {"hop": 6, "from form": 6, "to form": 8, "moves": ["Al goes 2.57 Å along about ⟨110⟩, from Al's site to Al's site"], "saddle, eV": {"r²SCAN": 2.5, "PBEsol": 2.33, "RPBE": 2.26}}, {"hop": 7, "from form": 9, "to form": 7, "moves": ["Al goes 2.56 Å along about ⟨1-10⟩, from Al's site to Al's site"], "saddle, eV": {"r²SCAN": 2.72, "PBEsol": 2.52, "RPBE": 2.44}}, {"hop": 8, "from form": 9, "to form": 9, "moves": ["Al goes 2.63 Å along about ⟨110⟩, from Al's site to Al's site"], "saddle, eV": {"r²SCAN": 2.94, "PBEsol": 2.74, "RPBE": 2.65}}, {"hop": 9, "from form": 10, "to form": 10, "moves": ["Al goes 2.55 Å along about ⟨110⟩, from Al's site to Al's site"], "saddle, eV": {"r²SCAN": 3.26, "PBEsol": 3.08, "RPBE": 3.01}, "r²SCAN Vineyard prefactor from form 1, THz": 150.0}, {"hop": 10, "from form": 10, "to form": 5, "moves": ["Al goes 2.94 Å along about ⟨021⟩, from Ti's site to Al's site"], "saddle, eV": {"r²SCAN": 3.31, "PBEsol": 3.08, "RPBE": 2.97}, "r²SCAN Vineyard prefactor from form 1, THz": 110.0}, {"hop": 11, "from form": 14, "to form": 5, "moves": ["Al goes 2.85 Å along about ⟨201⟩, from Ti's site to Al's site"], "saddle, eV": {"r²SCAN": 3.34, "PBEsol": 3.14, "RPBE": 3.03}, "r²SCAN Vineyard prefactor from form 1, THz": 110.0}, {"hop": 12, "from form": 14, "to form": 14, "moves": ["Al goes 2.43 Å along about ⟨110⟩, from Al's site to Al's site"], "saddle, eV": {"r²SCAN": 3.42, "PBEsol": 3.2, "RPBE": 3.12}, "r²SCAN Vineyard prefactor from form 1, THz": 230.0}, {"hop": 13, "from form": 15, "to form": 13, "moves": ["Al goes 2.36 Å along about ⟨110⟩, from Ti's site to Al's site"], "saddle, eV": {"r²SCAN": 3.61, "PBEsol": 3.39, "RPBE": 3.24}}, {"hop": 14, "from form": 11, "to form": 15, "moves": ["Al goes 2.38 Å along about ⟨110⟩, from Al's site to Ti's site"], "saddle, eV": {"r²SCAN": 3.6, "PBEsol": 3.4, "RPBE": 3.25}}, {"hop": 15, "from form": 16, "to form": 11, "moves": ["Al goes 2.91 Å along about ⟨201⟩, from Ti's site to Al's site"], "saddle, eV": {"r²SCAN": 4.15, "PBEsol": 3.88, "RPBE": 3.71}}, {"hop": 16, "from form": 12, "to form": 8, "moves": ["Ti goes 2.89 Å along about ⟨20-1⟩, from Al's site to Ti's site"], "saddle, eV": {"r²SCAN": 4.18, "PBEsol": 3.97, "RPBE": 3.8}}, {"hop": 17, "from form": 13, "to form": 9, "moves": ["Ti goes 2.91 Å along about ⟨021⟩, from Al's site to Ti's site"], "saddle, eV": {"r²SCAN": 4.4, "PBEsol": 4.17, "RPBE": 3.98}, "r²SCAN Vineyard prefactor from form 1, THz": 380.0}, {"hop": 18, "from form": 12, "to form": 16, "moves": ["Al goes 2.99 Å along about ⟨021⟩, from Al's site to Ti's site"], "saddle, eV": {"r²SCAN": 4.39, "PBEsol": 4.1, "RPBE": 3.93}, "r²SCAN Vineyard prefactor from form 1, THz": 360.0}], "directions": {"in the basal plane": {"the hops in one period of r²SCAN's route, each in some orientation and sense": [10, 4, 2, 2, 4, 10, 9, 10, 4, 4, 10, 9], "limiting hop": {"r²SCAN": 10, "PBEsol": 10, "RPBE": 9}, "migration barrier, eV": {"r²SCAN": 3.31, "PBEsol": 3.08, "RPBE": 3.01, "spread": "0.30 eV, or 10% of their mean size"}, "form 1 isn't on this route, whose barrier from its own lowest form is, in eV": {"r²SCAN": 3.16, "PBEsol": 2.91, "RPBE": 2.84}, "activation energy, with its formation, eV": {"r²SCAN": 6.04, "PBEsol": 5.72, "RPBE": 5.44, "spread": "0.60 eV, or 11% of their mean size"}, "r²SCAN migration volume": 5.7, "rates": {"r²SCAN unstable mode, i THz": 4.1, "r²SCAN Vineyard prefactor from form 1, in the fixed cell, THz": 110.0, "prefactor with thermal expansion, as used, THz": 550.0, "prefactor in a method with another limiting hop or lowest form, from r²SCAN's vibrations of those, with thermal expansion, as used, THz": {"RPBE": 370.0}, "log10 of the passages over one such saddle each way, per second, over the number of defects in the lowest form": {"100 °C": {"r²SCAN": -30.0, "PBEsol": -26.8, "RPBE": -26.0, "spread": 4.0}, "300 °C": {"r²SCAN": -14.4, "PBEsol": -12.3, "RPBE": -11.9, "spread": 2.5}, "400 °C": {"r²SCAN": -10.0, "PBEsol": -8.3, "RPBE": -7.9, "spread": 2.1}}}, "log10 of the defect's own diffusion coefficient at 300 °C, in cm²/s": {"r²SCAN": -29.9, "PBEsol": -28.0, "RPBE": -27.2}, "limiting saddle, in r²SCAN": {"moving atoms": [{"element": "Al", "off the straight line": 0.11, "neighbours": {"Al": "1 at 2.55, 2 at 2.59, 1 at 2.99, 2 at 3.04", "Ti": "1 at 2.62"}}], "structure": {"elements, in order": "Al82Ti25", "positions": [[-3.8294, 7.6963, -4.4086], [-3.8915, -0.0954, -8.5213], [-1.7711, 7.6481, -6.4403], [0.0257, 7.6304, -4.2772], [0.0535, -1.9297, -6.436], [1.9191, 7.5973, -6.4041], [-7.6798, 7.642, -4.2324], [-7.7058, -1.9145, -6.4105], [-5.8758, 7.6656, -6.3699], [-5.7469, 9.5651, -0.0285], [-5.7343, -0.0113, -2.1482], [-3.8227, 9.5532, -2.1732], [-3.8406, -0.0548, -4.3436], [-3.8521, 1.953, -6.4223], [-1.9593, -0.051, -6.4298], [-1.8977, 9.5543, -0.0367], [-1.9088, -0.0111, -2.1686], [0.0173, 9.5569, -2.145], [0.0109, 0.0097, -4.2983], [-0.0084, 1.9795, -6.389], [1.9628, 0.0485, -6.3851], [-9.5597, 9.56, 0.0057], [-9.5655, 0.0091, -2.1247], [-7.6671, 9.5586, -2.1245], [-7.6575, 0.0013, -4.2437], [-7.6138, 1.9211, -6.4168], [-5.7747, -0.07, -6.4166], [-1.9647, 5.7898, -8.5605], [-1.8497, -3.8536, -10.6438], [0.0143, 5.6944, -10.7143], [-5.7222, 1.889, 0.0115], [-5.7201, 3.8196, -2.1288], [-3.827, 1.8863, -2.1612], [-3.8228, 3.8266, -4.2859], [-3.8341, 5.7602, -6.4348], [-1.9281, 3.8474, -6.4314], [1.9201, 5.671, -8.5629], [1.9269, -3.8904, -10.7265], [3.8279, 5.7089, -10.7145], [-1.9184, 1.9063, -0.0167], [-1.9259, 3.8176, -2.147], [0.0018, 1.9065, -2.1304], [-0.0218, 3.8241, -4.2585], [0.0185, 5.691, -6.4214], [1.9323, 3.8135, -6.4008], [-5.6666, 5.8265, -8.5669], [-5.8112, -3.8434, -10.6891], [-3.833, 5.7078, -10.6973], [-9.5588, 1.9063, 0.0601], [-9.5623, 3.8175, -2.1121], [-7.6441, 1.9088, -2.1117], [-7.6311, 3.8165, -4.2515], [-7.6514, 5.71, -6.4211], [-5.7344, 3.8494, -6.4319], [0.125, 0.178, -8.5702], [-1.8781, 0.0415, -10.7161], [0.0801, -1.964, -10.725], [-5.7197, 5.743, -0.0019], [-5.7338, 7.6477, -2.1518], [-3.8253, 5.7516, -2.1655], [1.8758, -1.9359, -8.5715], [1.9653, 0.0379, -10.7505], [3.7633, -1.9352, -10.7228], [-1.9095, 5.7265, -0.0397], [-1.9083, 7.6496, -2.171], [0.0043, 5.7271, -2.1314], [-5.9862, -1.9155, -8.5891], [-5.8101, -0.005, -10.7001], [-3.8333, -1.9643, -10.6295], [-9.5678, 5.7243, 0.0392], [-9.5671, 7.627, -2.1166], [-7.6477, 5.7262, -2.1125], [-1.9513, 1.9287, -8.5472], [-1.9152, 3.8348, -10.6916], [0.0278, 2.0025, -10.7426], [1.9705, 2.0091, -8.5583], [1.9361, 3.8343, -10.727], [3.8328, 1.94, -10.7079], [-5.7484, 1.9091, -8.5529], [-5.744, 3.8354, -10.694], [-3.8472, 1.9621, -10.6985], [-3.8489, -3.0469, -7.7869], [3.7403, -3.8838, -8.5724], [-5.7741, -1.9217, -4.2947], [-1.7115, -1.8064, -8.6455], [-1.8711, -1.9136, -4.3443], [0.0865, -3.9194, -8.5761], [1.892, -1.9037, -4.2994], [3.7402, 0.0236, -8.5667], [-7.6595, 0.0142, 0.0298], [-5.7265, 1.8948, -4.2923], [-3.8316, 3.8349, -8.5631], [-3.8108, -0.0276, -0.0366], [-1.9295, 1.8703, -4.3405], [-0.0113, 3.8087, -8.5634], [0.0, 0.003, 0.0022], [1.9142, 1.9247, -4.2677], [3.8606, 3.8496, -8.564], [-7.6403, 3.8252, 0.1121], [-5.7346, 5.7499, -4.2818], [-3.838, 3.8256, 0.0076], [-1.928, 5.7645, -4.3114], [0.0188, 3.8109, 0.0636], [1.921, 5.7036, -4.25], [-7.6528, 7.6171, 0.0542], [-3.8157, 7.6585, -0.0177], [0.0029, 7.6338, 0.0117]]}}}, "along c": {"the hops in one period of r²SCAN's route, each in some orientation and sense": [17, 7, 7, 8, 17, 13, 14, 15, 18, 16, 3, 2, 6, 16, 18, 15, 14, 13], "limiting hop": {"r²SCAN": 17, "PBEsol": 17, "RPBE": 17}, "migration barrier, eV": {"r²SCAN": 4.4, "PBEsol": 4.17, "RPBE": 3.98, "spread": "0.42 eV, or 10% of their mean size"}, "form 1 isn't on this route, whose barrier from its own lowest form is, in eV": {"r²SCAN": 4.25, "PBEsol": 4.0, "RPBE": 3.82}, "activation energy, with its formation, eV": {"r²SCAN": 7.13, "PBEsol": 6.81, "RPBE": 6.41, "spread": "0.71 eV, or 11% of their mean size"}, "r²SCAN migration volume": 5.6, "rates": {"r²SCAN unstable mode, i THz": 3.7, "r²SCAN Vineyard prefactor from form 1, in the fixed cell, THz": 380.0, "prefactor with thermal expansion, as used, THz": 1900.0, "log10 of the passages over one such saddle each way, per second, over the number of defects in the lowest form": {"100 °C": {"r²SCAN": -44.1, "PBEsol": -41.0, "RPBE": -38.5, "spread": 5.6}, "300 °C": {"r²SCAN": -23.4, "PBEsol": -21.4, "RPBE": -19.7, "spread": 3.7}, "400 °C": {"r²SCAN": -17.7, "PBEsol": -15.9, "RPBE": -14.5, "spread": 3.2}}}, "log10 of the defect's own diffusion coefficient at 300 °C, in cm²/s": {"r²SCAN": -38.4, "PBEsol": -36.2, "RPBE": -34.6}, "limiting saddle, in r²SCAN": {"moving atoms": [{"element": "Ti", "off the straight line": 0.14, "neighbours": {"Al": "1 at 2.56, 2 at 2.60, 1 at 2.63, 1 at 3.11, 1 at 3.19", "Ti": "1 at 2.99"}}], "structure": {"elements, in order": "Al82Ti25", "positions": [[-3.7967, 7.6331, -4.2875], [-3.7513, -1.8447, -6.42], [-1.8464, 7.6323, -6.3936], [-0.023, 7.6287, -4.2101], [-0.0181, -1.856, -6.4359], [1.6938, 7.5876, -6.3001], [-7.6732, 7.6585, -4.4406], [-5.7696, -1.889, -4.3], [-5.5959, 7.6233, -6.37], [-5.7331, 9.5702, -0.041], [-5.7356, 0.0427, -2.1377], [-3.7866, 9.5681, -2.1522], [-3.8089, 0.0211, -4.2838], [-3.8599, 1.8973, -6.4082], [-1.8931, 0.0624, -6.4142], [-1.9067, 9.5589, 0.0047], [-1.9048, 0.0173, -2.1345], [-0.0069, 9.5536, -2.1333], [0.0116, -0.0037, -4.2924], [0.065, 1.8825, -6.4161], [2.0427, -0.1554, -6.4574], [-9.5747, 9.5568, -0.012], [-9.5789, 0.0079, -2.1384], [-7.6964, 9.5575, -2.1624], [-7.6846, 0.0068, -4.2717], [-7.6638, 1.8954, -6.4228], [-5.8343, -0.0692, -6.4595], [-1.8475, 5.6632, -8.565], [-1.867, -3.845, -10.7081], [0.0207, 5.7145, -10.6912], [-5.7362, 1.9151, -0.0081], [-5.7391, 3.8132, -2.1363], [-3.8124, 1.9177, -2.1274], [-3.8255, 3.7991, -4.2693], [-3.7859, 5.6501, -6.403], [-1.8926, 3.7634, -6.417], [2.0277, 5.8454, -8.546], [1.8609, -3.816, -10.7034], [3.8087, 5.6844, -10.7094], [-1.9195, 1.9186, 0.0484], [-1.9109, 3.8143, -2.1144], [0.0032, 1.9153, -2.1166], [-0.0002, 3.8087, -4.2622], [-0.0268, 5.6611, -6.4154], [1.9283, 3.8328, -6.4217], [-5.9005, 5.8057, -8.5646], [-5.7278, -3.8233, -10.6911], [-3.8167, 5.6692, -10.7096], [-9.556, 1.904, 0.0261], [-9.5644, 3.818, -2.1202], [-7.6659, 1.9129, -2.1405], [-7.6497, 3.8209, -4.2734], [-7.6621, 5.7693, -6.4145], [-5.7649, 3.8313, -6.428], [-1.9102, -1.8882, -8.5611], [-1.9084, 0.0426, -10.7069], [-0.0476, -1.8791, -10.7269], [-5.7477, 5.7334, -0.0244], [-5.7494, 7.6147, -2.1672], [-3.8149, 5.7258, -2.1442], [1.7596, -1.7968, -8.7481], [1.8913, 0.0508, -10.737], [3.8329, -1.868, -10.6362], [-1.9109, 5.7373, 0.0126], [-1.9166, 7.6334, -2.1278], [-0.0028, 5.7272, -2.1163], [-5.5841, -1.8637, -8.592], [-5.7263, 0.0368, -10.6941], [-3.7947, -1.8597, -10.6869], [-9.557, 5.7476, 0.003], [-9.5585, 7.6371, -2.1551], [-7.6619, 5.7334, -2.1566], [-1.9114, 1.9561, -8.5658], [-1.8916, 3.8212, -10.7144], [-0.003, 1.9315, -10.7228], [1.9136, 1.9003, -8.5463], [1.9037, 3.8123, -10.7062], [3.8226, 1.9244, -10.7138], [-5.7349, 1.9264, -8.5466], [-5.7445, 3.8123, -10.6926], [-3.8226, 1.9378, -10.7069], [-3.7578, -3.978, -8.5674], [0.0019, -3.8255, -8.5514], [3.7432, -2.775, -7.4597], [-3.7851, 0.0629, -8.5448], [-1.908, -1.9098, -4.2922], [-0.0458, 0.071, -8.5803], [1.8824, -1.9341, -4.2943], [3.8306, -0.0029, -8.5808], [-7.6505, -0.008, -0.01], [-5.753, 1.9034, -4.2784], [-3.8441, 3.8478, -8.5653], [-3.8217, 0.0018, 0.003], [-1.8895, 1.9198, -4.2626], [0.0524, 3.815, -8.5683], [-0.0014, 0.0193, 0.0489], [1.907, 1.9163, -4.2691], [3.803, 3.7907, -8.5652], [-7.6659, 3.8173, 0.0267], [-5.7184, 5.7192, -4.2916], [-3.8167, 3.8261, 0.0311], [-1.9134, 5.7107, -4.2853], [0.0078, 3.8103, 0.07], [1.8885, 5.6993, -4.2536], [-7.6396, 7.6666, -0.046], [-3.8395, 7.6563, -0.0447], [-0.0028, 7.6423, 0.0005]]}}}}, "for reference, copper's vacancy, calculated alike": {"migration barrier, eV": {"r²SCAN": 0.81, "PBEsol": 0.82, "RPBE": 0.69}, "activation energy, with its formation, eV": {"r²SCAN": 1.96, "PBEsol": 2.07, "RPBE": 1.68}}, "run_times": ["r²SCAN relaxation of the crystal, and its stresses in each functional, in our DFT code (4 atoms): 47 s on 16 vCPUs (AMD EPYC).", "r²SCAN relaxation in our DFT code, 16 runs (107 to 108 atoms): 7 to 50 s each on 16 vCPUs (AMD EPYC).", "r²SCAN single point, with a search for lower electronic states, in our DFT code (108 atoms): 166 s on 16 vCPUs (AMD EPYC).", "PBEsol single point, with a search for lower electronic states, in our DFT code, 35 runs (107 to 108 atoms): 11 to 27 s each on one H200.", "RPBE single point, with a search for lower electronic states, in our DFT code, 35 runs (107 to 108 atoms): 12 to 28 s each on one H200.", "r²SCAN vibrations in our DFT code, 6 runs (107 to 108 atoms): 11 to 425 s each on one H200.", "search for forms and paths on a learned potential (107 atoms): 1,694 s on 16 vCPUs (AMD EPYC).", "r²SCAN single points on proposed structures in our DFT code, 10 runs (107 atoms): 87 to 148 s each on 16 vCPUs (AMD EPYC).", "r²SCAN climbing-image elastic band in our DFT code, 15 runs (107 atoms): 160 to 328 s each on 16 vCPUs (AMD EPYC).", "r²SCAN relaxation in our DFT code, 2 runs (107 atoms): 8 to 9 s each on one H200.", "r²SCAN climbing-image elastic band in our DFT code, 4 runs (107 atoms): 16 to 22 s each on one H200.", "r²SCAN single point, with a search for lower electronic states, in our DFT code, 34 runs (107 atoms): 15 to 30 s each on one H200."]}